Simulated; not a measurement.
{"material": "Fm-3m HfN(100) on I-43d Bi₄Si₃O₁₂(100)", "family": "metals on semiconductors and insulators", "design": {"substrate": "Bi4Si3O12", "film": "HfN", "fit": 1}, "method": "One abrupt interface between two stoichiometric slabs in vacuum, at 0 K, with the film strained to the substrate. Indices are on the axes of each space group's standard setting. Each crystal was relaxed beforehand in r²SCAN+rVV10 in VASP. The learned potential PET-MAD ranked its faces and endings, and with D3 chose the arrangement, and but for magnetic metals and some other magnets set the film's thinning and inner displacements and each slab's far face, which DFT holds as they are. r²SCAN+rVV10 in our DFT code (PAW, 480 eV, dipole correction) relaxed up to 6 Å on each side of the interface, and the same atoms of each slab alone, for up to three pairs of endings. The values are those of the pair with the highest work of separation less the cost of its two cuts, which is the potential's less what the bare slabs gain in DFT. Band edges are those of the unstrained bulk crystals in HSE06, plus any spin–orbit shift, lined up by the atoms' potentials in each slab's middle, and followed to the interface along any field there. The spin–orbit shifts of Bi₄Si₃O₁₂ are HSE06's own, on that build. They're how far the whole zone's edges move, against the mean potential, when the coupling is turned on.", "check_against_measurements": {"summary": "The barriers were compared with published measurements on 249 pairs, whatever face was measured and with a pair's two barriers related by its measured gap, and were 0.45 eV off for electrons and 0.53 for holes (root mean square), with the largest misses on wide gaps. Their differences between two substrates under one metal beat predicting none, though for electrons only narrowly without the gaps of over 5 eV, but those between two metals on one substrate didn't: they were 0.44 eV off against 0.38, though 70% of those measured at 0.2 eV or more had the right sign. The works were compared with those of 62 pairs, mostly from liquid drops on ceramics or glass and then raised by 28% (the median by which the solid metals' calculated surface energies exceed their liquids' measured surface tensions), and were 0.76 J/m² too high on average, most of all on nitrides, SiC and diamond, and their differences were worse than predicting none (1.04 against 0.54 J/m²). The dipole is unchecked. Where two metals' barriers were calculated to differ by 0.65 eV or more, the measured difference was typically a third of that, so a ranking of metals is the calculation's, and may not hold in real contacts. The 25 electron barriers that were calculated at 0.6 eV or less, with 1.5 eV or more for holes, were 0.5 eV too low on average. About a fifth of the library was added after this comparison: most of its magnets, ordered alloys and semimetals, every crystal of over 24 atoms, and those with Pr, Nd or a noble gas. Eleven electron barriers with those metals, seven of them Cr's, were then 0.77 eV off, or 0.43 without Cr on BN, which was 2.2 eV too low. Three more were stopped unfinished.", "properties": {"electron barrier": {"bar": "missed, with an error in a change of substrate of 0.63 eV, against a bar of 0.40 and 1.31 for predicting no change", "least_change_taken_as_resolved": "0.65 eV"}, "hole barrier": {"bar": "missed, with an error in a change of substrate of 0.80 eV, against a bar of 0.40 and 1.71 for predicting no change", "least_change_taken_as_resolved": "0.8 eV"}}, "failed": {"a barrier's change between two metals on one substrate": "an error of 0.44 eV, against a bar of 0.40 and 0.38 for predicting no change", "work of separation": "an error in a change of 1.04 J/m², against a bar of 0.45 and 0.54 for predicting no change"}}, "known_limit": "Against measurements of liquid metals on crystals with a gap, this method's works of separation did worse than predicting no change. They are those of ideal, clean faces, and can be many times the measured ones, above all on diamond, SiC and nitrides.", "warnings": ["Only those faces of Bi₄Si₃O₁₂ that have small cells were tried, so it may have one of lower energy.", "Nothing tests how far the two crystals would react in time, or whether this interface could be grown. Other faces, endings or oxygen contents can give very different values."], "caution": "Some of these results are doubtful; see the notes after them.", "substrate": {"formula": "Bi4Si3O12", "space_group": "I-43d", "lattice_lengths_A": [10.239, 10.239, 10.239], "face": "(100)", "cells_in_the_ending": 1, "outer_planes_before_relaxing": "O, O at 0.6 Å, Si at 1.2 Å, O₃ at 1.7 Å (the cut goes through a plane of Si₂, and leaves it partly filled, with Si)", "on_the_relaxed_bare_face": "each element's outermost atom lies at a depth of 0.0 Å for O, 0.9 Å for Si and 1.2 Å for Bi", "hse06_gap_eV": 4.69, "r2scan_rvv10_gap_without_spin_orbit_coupling_eV": 4.54, "spin_orbit_coupling_included": true, "bare_ionisation_energy_eV": null, "bare_electron_affinity_eV": null}, "film": {"formula": "HfN", "space_group": "Fm-3m", "lattice_lengths_A": [4.514, 4.514, 4.514], "face": "(100)", "cells_in_the_ending": 1, "outer_planes_before_relaxing": "HfN, HfN at 2.3 Å", "on_the_relaxed_bare_face": "each element's outermost atom lies at a depth of 0.0 Å for N and 0.2 Å for Hf", "note": "The lattice lengths are the unstrained crystal's, and the bare levels the strained film's.", "bare_work_function_eV": 2.24}, "fit": "10 cells of HfN(100) on 1 of Bi₄Si₃O₁₂(100), with [021] along [001], in 104.8 Å² and 272 atoms; the film is strained by +1.4% and +1.4% in the plane and −0.2% along its normal", "values": {"electron_barrier_eV": 1.77, "hole_barrier_eV": 2.92, "work_of_separation_J_per_m2": 1.95, "shortest_distance_across_A": 1.95, "interface_dipole_eV": null}, "standard_errors": {}, "definitions": {"electron_barrier_eV": "The substrate's conduction edge less the Fermi level.", "hole_barrier_eV": "The Fermi level less the substrate's valence edge.", "work_of_separation_J_per_m2": "The energy to part the interface into two relaxed slabs, with the film still strained.", "shortest_distance_across_A": "The shortest distance between an atom of the substrate and one of the film.", "interface_dipole_eV": "How far joining raises the film's levels against the substrate's, from where a common vacuum level puts them."}, "search": ["the learned potential PET-MAD, with D3's dispersion, relaxed 32 placings, and has a work of separation of 1.83 J/m² for this one", "Bi₄Si₃O₁₂ ends, before relaxing and in one cell of its face, in O, O at 0.6 Å, Si at 1.2 Å, O₃ at 1.7 Å (the cut goes through a plane of Si₂, and leaves it partly filled, with Si)", "HfN ends, before relaxing and in one cell of its face, in HfN, HfN at 2.3 Å"], "other_endings": [], "bonding": "shortest distance across 1.95 Å (Hf–O, the film's atom first); contacts within 1.17 times their covalent radii and 0.7 Å of both atoms' shortest: Hf–O 4.8 per nm² at 1.95–2.08 Å, Hf–Bi 4.8 per nm² at 3.02–3.70 Å", "structure": {"cell_A": [[10.239, 0.0, 0.0], [0.0, 10.239, 0.0], [0.0, 0.0, 48.0]], "symbols": "O O Si O O O Bi Bi O Si O O Bi Bi O O O O Si Si O O O O Bi Bi O O Si O O Bi Bi O O O O Si Si O O O O Bi Bi O O Si O O Bi Bi O O O O Si Si O O O O Bi Bi O O Si O O Bi Bi O O O O Si Si O O O O Bi Bi O O Si O O Bi Bi O O O O Si Si O O O O Bi Bi O O Si O O Bi Bi O O O O Si Si O O O O Bi Bi O O Si O O Bi Bi O O O O Si Si O O O O Bi Bi O O Si O Bi Bi O O O Si O O Hf N Hf N Hf N Hf N Hf N Hf N Hf N Hf N Hf N Hf N Hf N Hf N Hf N Hf N Hf N Hf N Hf N Hf N Hf N Hf N Hf N Hf N Hf N Hf N Hf N Hf N Hf N Hf N Hf N Hf N Hf N Hf N Hf N Hf N Hf N Hf N Hf N Hf N Hf N Hf N Hf N Hf N Hf N Hf N Hf N Hf N Hf N Hf N Hf N Hf N Hf N Hf N Hf N Hf N Hf N Hf N Hf N Hf N Hf N Hf N", "substrate_atoms": 152, "positions_from_the_learned_potential_A": [[3.49, 2.33, 6.72], [5.06, 0.03, 6.76], [4.61, 1.43, 7.42], [4.05, 5.01, 7.87], [1.18, 4.82, 7.98], [3.74, 0.78, 8.73], [1.82, 2.1, 8.23], [3.84, 8.92, 7.99], [5.82, 2.28, 8.17], [2.65, 5.07, 8.66], [5.63, 8.19, 8.63], [9.8, 1.55, 8.62], [9.57, 5.41, 9.36], [5.77, 4.24, 8.97], [7.5, 6.41, 9.3], [8.19, 3.72, 8.98], [2.71, 3.66, 9.62], [2.65, 6.43, 9.53], [9.01, 2.44, 9.65], [6.51, 7.58, 9.83], [1.73, 1.22, 10.42], [3.14, 9.02, 10.24], [7.3, 8.87, 10.52], [8.12, 1.49, 10.65], [9.4, 9.43, 10.73], [5.98, 0.85, 10.67], [10.0, 3.43, 10.64], [5.53, 6.95, 11.0], [2.54, 0.01, 11.13], [5.63, 3.02, 11.1], [9.67, 7.29, 11.16], [1.87, 3.36, 11.63], [3.34, 6.97, 11.46], [3.84, 4.78, 11.89], [1.18, 5.47, 11.76], [1.36, 9.54, 12.05], [3.79, 0.63, 11.99], [0.01, 6.4, 12.4], [5.08, 3.88, 12.4], [8.9, 9.62, 12.78], [6.46, 0.61, 12.78], [9.02, 5.5, 13.01], [6.34, 4.73, 13.01], [6.85, 6.85, 13.22], [8.51, 3.39, 13.22], [0.61, 7.29, 13.61], [4.51, 2.95, 13.61], [7.68, 0.0, 13.67], [0.39, 3.17, 13.73], [4.73, 7.06, 13.73], [4.29, 0.83, 14.12], [0.83, 9.41, 14.12], [2.17, 1.34, 14.34], [2.95, 8.9, 14.34], [7.06, 9.02, 14.57], [8.29, 1.22, 14.57], [3.84, 7.68, 14.95], [1.28, 2.56, 14.95], [7.06, 6.34, 15.34], [8.29, 3.9, 15.34], [2.17, 3.78, 15.57], [2.95, 6.46, 15.57], [4.29, 4.29, 15.78], [0.83, 5.95, 15.78], [4.73, 8.29, 16.17], [0.39, 1.95, 16.17], [7.68, 5.12, 16.23], [0.61, 8.06, 16.29], [4.51, 2.17, 16.29], [6.85, 8.51, 16.68], [8.51, 1.73, 16.68], [9.02, 9.85, 16.9], [6.34, 0.39, 16.9], [6.46, 4.51, 17.13], [8.9, 5.73, 17.13], [5.12, 1.28, 17.51], [10.24, 8.96, 17.51], [3.78, 4.51, 17.9], [1.34, 5.73, 17.9], [3.9, 0.39, 18.13], [1.22, 9.85, 18.13], [1.73, 1.73, 18.34], [3.39, 8.51, 18.34], [5.73, 2.17, 18.73], [9.62, 8.06, 18.73], [2.56, 5.12, 18.79], [5.5, 8.29, 18.85], [9.85, 1.95, 18.85], [9.41, 5.95, 19.24], [5.95, 4.29, 19.24], [7.29, 6.46, 19.46], [8.06, 3.78, 19.46], [1.95, 3.9, 19.69], [3.17, 6.34, 19.69], [8.96, 2.56, 20.07], [6.4, 7.68, 20.07], [1.95, 1.22, 20.46], [3.17, 9.02, 20.46], [7.29, 8.9, 20.68], [8.06, 1.34, 20.68], [9.41, 9.41, 20.9], [5.95, 0.83, 20.9], [9.85, 3.17, 21.29], [5.5, 7.06, 21.29], [2.56, 0.0, 21.35], [5.73, 2.95, 21.41], [9.62, 7.29, 21.41], [1.73, 3.39, 21.8], [3.39, 6.85, 21.8], [3.9, 4.73, 22.02], [1.22, 5.5, 22.02], [1.27, 9.62, 22.13], [3.63, 0.7, 22.36], [0.02, 6.41, 22.58], [5.09, 3.81, 22.66], [8.88, 9.71, 23.12], [6.32, 0.36, 22.98], [9.17, 5.52, 23.42], [6.38, 4.67, 23.26], [6.86, 7.01, 23.93], [8.23, 3.56, 23.49], [0.78, 7.32, 23.68], [4.46, 2.92, 23.84], [7.57, 10.22, 23.95], [0.05, 2.65, 25.34], [4.8, 7.08, 24.25], [4.25, 0.88, 24.43], [0.86, 9.48, 24.27], [2.36, 1.41, 25.49], [3.01, 8.98, 24.33], [7.07, 9.03, 24.96], [7.79, 1.4, 24.75], [3.76, 7.86, 25.26], [1.46, 2.54, 26.2], [7.39, 6.47, 25.99], [8.05, 3.97, 25.64], [2.12, 4.03, 26.28], [2.73, 6.72, 25.78], [3.97, 4.84, 27.47], [0.83, 5.93, 25.54], [4.46, 8.7, 26.44], [0.87, 2.17, 27.73], [7.88, 5.14, 26.77], [0.18, 7.91, 26.01], [6.42, 8.93, 27.3], [8.71, 1.91, 26.59], [9.67, 0.05, 26.3], [6.87, 4.52, 27.89], [9.31, 5.29, 27.65], [10.12, 9.0, 27.14], [1.25, 9.27, 27.95], [8.88, 8.47, 28.02], [8.81, 3.15, 41.09], [9.84, 5.2, 41.28], [9.83, 5.2, 38.94], [8.81, 3.15, 38.97], [8.8, 3.15, 36.7], [9.83, 5.2, 36.7], [9.83, 5.19, 34.46], [8.81, 3.15, 34.46], [8.83, 3.17, 32.2], [9.82, 5.19, 32.12], [9.77, 5.21, 29.65], [8.82, 3.13, 29.95], [9.83, 0.08, 41.09], [0.62, 2.13, 41.28], [0.62, 2.13, 38.94], [9.83, 0.08, 38.97], [9.83, 0.08, 36.7], [0.61, 2.13, 36.7], [0.62, 2.13, 34.46], [9.83, 0.08, 34.48], [9.86, 0.1, 32.23], [0.62, 2.13, 32.13], [0.65, 2.13, 29.71], [9.8, 0.14, 30.05], [0.62, 7.25, 41.09], [1.64, 9.3, 41.28], [1.64, 9.29, 38.94], [0.62, 7.25, 38.97], [0.61, 7.25, 36.7], [1.64, 9.29, 36.7], [1.64, 9.29, 34.46], [0.62, 7.25, 34.47], [0.61, 7.21, 32.21], [1.63, 9.29, 32.16], [1.67, 9.28, 29.84], [0.62, 7.17, 29.99], [5.74, 2.13, 41.09], [6.76, 4.18, 41.28], [6.76, 4.18, 38.94], [5.74, 2.13, 38.97], [5.73, 2.13, 36.7], [6.76, 4.18, 36.7], [6.76, 4.17, 34.46], [5.73, 2.13, 34.48], [5.73, 2.15, 32.23], [6.77, 4.17, 32.15], [6.73, 4.16, 29.82], [5.73, 2.12, 29.96], [6.76, 9.3, 41.09], [7.79, 1.1, 41.28], [7.78, 1.1, 38.94], [6.76, 9.3, 38.97], [6.76, 9.29, 36.7], [7.78, 1.1, 36.7], [7.78, 1.11, 34.44], [6.76, 9.29, 34.49], [6.75, 9.28, 32.26], [7.78, 1.11, 32.15], [7.77, 1.1, 30.04], [6.78, 9.3, 30.04], [7.79, 6.22, 41.09], [8.81, 8.27, 41.28], [8.81, 8.27, 38.94], [7.78, 6.22, 38.97], [7.78, 6.22, 36.7], [8.8, 8.27, 36.7], [8.81, 8.27, 34.47], [7.78, 6.22, 34.48], [7.79, 6.2, 32.23], [8.82, 8.27, 32.21], [8.79, 8.25, 29.97], [7.79, 6.24, 30.06], [2.67, 1.1, 41.09], [3.69, 3.15, 41.28], [3.69, 3.15, 38.94], [2.67, 1.1, 38.97], [2.66, 1.1, 36.7], [3.69, 3.15, 36.7], [3.68, 3.15, 34.44], [2.66, 1.1, 34.48], [2.64, 1.11, 32.23], [3.68, 3.16, 32.14], [3.68, 3.12, 29.95], [2.69, 1.1, 29.96], [3.69, 8.27, 41.09], [4.72, 0.08, 41.28], [4.71, 0.08, 38.94], [3.69, 8.27, 38.97], [3.69, 8.27, 36.7], [4.71, 0.08, 36.7], [4.7, 0.08, 34.44], [3.68, 8.27, 34.48], [3.67, 8.26, 32.23], [4.71, 0.08, 32.15], [4.72, 0.09, 30.03], [3.67, 8.26, 29.96], [4.71, 5.2, 41.09], [5.74, 7.25, 41.28], [5.74, 7.25, 38.94], [4.71, 5.2, 38.97], [4.71, 5.2, 36.7], [5.73, 7.25, 36.7], [5.73, 7.25, 34.45], [4.71, 5.2, 34.48], [4.71, 5.19, 32.23], [5.73, 7.24, 32.14], [5.71, 7.24, 29.95], [4.8, 5.22, 30.05], [1.64, 4.18, 41.09], [2.67, 6.22, 41.28], [2.66, 6.22, 38.94], [1.64, 4.18, 38.97], [1.64, 4.18, 36.7], [2.66, 6.22, 36.7], [2.66, 6.22, 34.44], [1.64, 4.17, 34.46], [1.6, 4.17, 32.19], [2.66, 6.2, 32.12], [2.66, 6.19, 29.93], [1.54, 4.17, 29.99]], "relaxed_positions_A": [[3.49, 2.33, 6.72], [5.06, 0.03, 6.76], [4.61, 1.43, 7.42], [4.05, 5.01, 7.87], [1.18, 4.82, 7.98], [3.74, 0.78, 8.73], [1.82, 2.1, 8.23], [3.84, 8.92, 7.99], [5.82, 2.28, 8.17], [2.65, 5.07, 8.66], [5.63, 8.19, 8.63], [9.8, 1.55, 8.62], [9.57, 5.41, 9.36], [5.77, 4.24, 8.97], [7.5, 6.41, 9.3], [8.19, 3.72, 8.98], [2.71, 3.66, 9.62], [2.65, 6.43, 9.53], [9.01, 2.44, 9.65], [6.51, 7.58, 9.83], [1.73, 1.22, 10.42], [3.14, 9.02, 10.24], [7.3, 8.87, 10.52], [8.12, 1.49, 10.65], [9.4, 9.43, 10.73], [5.98, 0.85, 10.67], [10.0, 3.43, 10.64], [5.53, 6.95, 11.0], [2.54, 0.01, 11.13], [5.63, 3.02, 11.1], [9.67, 7.29, 11.16], [1.87, 3.36, 11.63], [3.34, 6.97, 11.46], [3.84, 4.78, 11.89], [1.18, 5.47, 11.76], [1.36, 9.54, 12.05], [3.79, 0.63, 11.99], [0.01, 6.4, 12.4], [5.08, 3.88, 12.4], [8.9, 9.62, 12.78], [6.46, 0.61, 12.78], [9.02, 5.5, 13.01], [6.34, 4.73, 13.01], [6.85, 6.85, 13.22], [8.51, 3.39, 13.22], [0.61, 7.29, 13.61], [4.51, 2.95, 13.61], [7.68, 0.0, 13.67], [0.39, 3.17, 13.73], [4.73, 7.06, 13.73], [4.29, 0.83, 14.12], [0.83, 9.41, 14.12], [2.17, 1.34, 14.34], [2.95, 8.9, 14.34], [7.06, 9.02, 14.57], [8.29, 1.22, 14.57], [3.84, 7.68, 14.95], [1.28, 2.56, 14.95], [7.06, 6.34, 15.34], [8.29, 3.9, 15.34], [2.17, 3.78, 15.57], [2.95, 6.46, 15.57], [4.29, 4.29, 15.78], [0.83, 5.95, 15.78], [4.73, 8.29, 16.17], [0.39, 1.95, 16.17], [7.68, 5.12, 16.23], [0.61, 8.06, 16.29], [4.51, 2.17, 16.29], [6.85, 8.51, 16.68], [8.51, 1.73, 16.68], [9.02, 9.85, 16.9], [6.34, 0.39, 16.9], [6.46, 4.51, 17.13], [8.9, 5.73, 17.13], [5.12, 1.28, 17.51], [10.24, 8.96, 17.51], [3.78, 4.51, 17.9], [1.34, 5.73, 17.9], [3.9, 0.39, 18.13], [1.22, 9.85, 18.13], [1.73, 1.73, 18.34], [3.39, 8.51, 18.34], [5.73, 2.17, 18.73], [9.62, 8.06, 18.73], [2.56, 5.12, 18.79], [5.5, 8.29, 18.85], [9.85, 1.95, 18.85], [9.41, 5.95, 19.24], [5.95, 4.29, 19.24], [7.29, 6.46, 19.46], [8.06, 3.78, 19.46], [1.95, 3.9, 19.69], [3.17, 6.34, 19.69], [8.96, 2.56, 20.07], [6.4, 7.68, 20.07], [1.95, 1.22, 20.46], [3.17, 9.02, 20.46], [7.29, 8.9, 20.68], [8.06, 1.34, 20.68], [9.41, 9.41, 20.9], [5.95, 0.83, 20.9], [9.85, 3.17, 21.29], [5.5, 7.06, 21.29], [2.56, 0.0, 21.35], [5.73, 2.95, 21.41], [9.62, 7.29, 21.41], [1.73, 3.39, 21.8], [3.39, 6.85, 21.8], [3.9, 4.73, 22.02], [1.22, 5.5, 22.02], [1.26, 9.63, 22.12], [3.63, 0.69, 22.35], [0.02, 6.41, 22.59], [5.08, 3.8, 22.67], [8.89, 9.77, 23.08], [6.33, 0.42, 22.95], [9.18, 5.52, 23.42], [6.36, 4.64, 23.28], [6.86, 7.03, 24.04], [8.22, 3.57, 23.52], [0.79, 7.33, 23.68], [4.4, 2.9, 23.81], [7.57, 10.25, 23.92], [0.05, 2.62, 25.31], [4.77, 7.07, 24.26], [4.25, 0.87, 24.45], [0.85, 9.48, 24.27], [2.36, 1.37, 25.47], [3.0, 8.98, 24.25], [7.06, 9.05, 24.89], [7.77, 1.41, 24.76], [3.74, 7.89, 25.24], [1.46, 2.53, 26.17], [7.36, 6.48, 26.06], [8.08, 4.01, 25.64], [2.13, 4.0, 26.18], [2.69, 6.8, 25.81], [3.93, 4.74, 27.41], [0.82, 5.96, 25.58], [4.43, 8.8, 26.36], [0.88, 2.19, 27.72], [7.89, 5.15, 26.8], [0.1, 7.93, 25.98], [6.26, 8.96, 27.46], [8.72, 1.94, 26.59], [9.67, 0.07, 26.31], [6.89, 4.47, 27.89], [9.34, 5.3, 27.66], [10.07, 9.0, 27.14], [1.23, 9.22, 27.94], [8.84, 8.48, 28.03], [8.81, 3.14, 41.1], [9.84, 5.19, 41.28], [9.83, 5.19, 38.95], [8.81, 3.14, 38.97], [8.81, 3.14, 36.7], [9.83, 5.19, 36.7], [9.82, 5.18, 34.42], [8.8, 3.14, 34.5], [8.84, 3.16, 32.23], [9.82, 5.18, 32.1], [9.78, 5.19, 29.69], [8.81, 3.12, 29.96], [9.83, 0.07, 41.1], [0.62, 2.11, 41.28], [0.62, 2.11, 38.95], [9.83, 0.07, 38.97], [9.83, 0.07, 36.7], [0.61, 2.11, 36.7], [0.62, 2.11, 34.42], [9.83, 0.06, 34.51], [9.87, 0.09, 32.25], [0.62, 2.12, 32.1], [0.64, 2.13, 29.72], [9.81, 0.12, 30.06], [0.62, 7.23, 41.1], [1.65, 9.28, 41.28], [1.64, 9.28, 38.95], [0.62, 7.23, 38.97], [0.61, 7.23, 36.7], [1.64, 9.28, 36.7], [1.64, 9.29, 34.42], [0.61, 7.24, 34.51], [0.62, 7.2, 32.24], [1.63, 9.27, 32.14], [1.66, 9.27, 29.84], [0.61, 7.17, 30.0], [5.74, 2.11, 41.1], [6.76, 4.16, 41.28], [6.76, 4.16, 38.95], [5.74, 2.11, 38.97], [5.73, 2.11, 36.7], [6.76, 4.16, 36.7], [6.77, 4.17, 34.42], [5.73, 2.12, 34.52], [5.73, 2.14, 32.27], [6.76, 4.15, 32.14], [6.74, 4.15, 29.84], [5.73, 2.11, 30.0], [6.76, 9.28, 41.1], [7.79, 1.09, 41.28], [7.78, 1.09, 38.95], [6.76, 9.28, 38.97], [6.76, 9.28, 36.7], [7.78, 1.09, 36.7], [7.78, 1.1, 34.41], [6.77, 9.28, 34.52], [6.74, 9.27, 32.26], [7.79, 1.1, 32.15], [7.77, 1.08, 30.07], [6.82, 9.3, 30.1], [7.79, 6.21, 41.1], [8.81, 8.26, 41.28], [8.81, 8.26, 38.95], [7.79, 6.21, 38.97], [7.78, 6.21, 36.7], [8.81, 8.26, 36.7], [8.82, 8.25, 34.43], [7.78, 6.21, 34.51], [7.79, 6.18, 32.26], [8.81, 8.26, 32.2], [8.79, 8.23, 29.98], [7.78, 6.23, 30.06], [2.67, 1.09, 41.1], [3.69, 3.14, 41.28], [3.69, 3.14, 38.95], [2.67, 1.09, 38.97], [2.66, 1.09, 36.7], [3.69, 3.14, 36.7], [3.69, 3.13, 34.41], [2.66, 1.09, 34.51], [2.63, 1.1, 32.25], [3.67, 3.15, 32.12], [3.69, 3.11, 29.95], [2.68, 1.09, 29.97], [3.69, 8.26, 41.1], [4.72, 0.07, 41.28], [4.71, 0.07, 38.95], [3.69, 8.26, 38.97], [3.69, 8.26, 36.7], [4.71, 0.07, 36.7], [4.7, 0.07, 34.41], [3.69, 8.26, 34.51], [3.66, 8.25, 32.25], [4.7, 0.06, 32.12], [4.7, 0.09, 30.0], [3.65, 8.24, 29.99], [4.72, 5.19, 41.1], [5.74, 7.23, 41.28], [5.74, 7.23, 38.95], [4.71, 5.19, 38.97], [4.71, 5.19, 36.7], [5.73, 7.23, 36.7], [5.74, 7.23, 34.43], [4.71, 5.18, 34.5], [4.7, 5.18, 32.23], [5.72, 7.24, 32.14], [5.71, 7.23, 29.97], [4.79, 5.21, 30.05], [1.64, 4.16, 41.1], [2.67, 6.21, 41.28], [2.67, 6.21, 38.95], [1.64, 4.16, 38.97], [1.64, 4.16, 36.7], [2.66, 6.21, 36.7], [2.65, 6.21, 34.41], [1.64, 4.16, 34.5], [1.59, 4.15, 32.21], [2.66, 6.18, 32.1], [2.65, 6.18, 29.9], [1.54, 4.15, 30.01]], "largest_force_eV_per_A": 0.076}, "notes_on_the_results": {"warnings": ["Bi₄Si₃O₁₂'s bare levels, and so the dipole, are those of its partly filled plane, and may be far from a real surface's. So may the line-up, where the crystals hardly bond.", "The joined cell has rearranged, moving an atom of Bi in Bi₄Si₃O₁₂ by 1.5 Å, and another search could end elsewhere.", "Alone, the slab of Bi₄Si₃O₁₂ has rearranged, moving an atom of O by 2.2 Å. Its bare levels are that slab's, and the work is measured against it.", "The comparison with measurements had no search of the whole zone, and took every spin–orbit shift from r²SCAN, so it doesn't test how the edges of Bi₄Si₃O₁₂ are found here."], "why_null": "Values of bare_ionisation_energy_eV, bare_electron_affinity_eV and interface_dipole_eV that aren't known to be sound are left out."}, "run_times": ["structure search with the learned potential PET-MAD and D3 (272 atoms): 1,033 s on 16 vCPUs (AMD EPYC).", "r²SCAN+rVV10 potentials and edges of a bulk crystal in our DFT code (38 atoms): 25 s on 16 vCPUs (AMD EPYC).", "HSE06 band edges of a bulk crystal in our DFT code (38 atoms): 42 s on 60 vCPUs (AMD EPYC).", "r²SCAN+rVV10 relaxation of a slab in our DFT code, 4 runs (120 to 272 atoms): 331 to 3,620 s each on 16 vCPUs (Intel Xeon).", "r²SCAN+rVV10 single point of a slab in our DFT code (272 atoms): 732 s on 60 vCPUs (Intel Xeon).", "r²SCAN+rVV10 single point of a slab in our DFT code, 2 runs (120 to 152 atoms): 126 to 440 s each on 16 vCPUs (Intel Xeon).", "HSE06 band edges of Bi₄Si₃O₁₂, at listed points and over the zone, in our DFT code (38 atoms): 83 s on 16 vCPUs (Intel Xeon).", "HSE06 band edges of Bi₄Si₃O₁₂ over the zone, without and with spin–orbit coupling, each started from r²SCAN, in our DFT code (38 atoms): 3,776 s on 16 vCPUs (Intel Xeon)."]}